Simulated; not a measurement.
{"property": "nucleation of a metal on a surface: a small cluster, flat against heaped", "metal": "Co", "atoms": 6, "substrate": "monolayer 1T-HfS₂", "series": ["Co clusters on monolayer 1T-HfS₂, by the number of atoms", "Clusters of 6 atoms on monolayer 1T-HfS₂, by the metal", "Clusters of 6 Co atoms, by the substrate"], "slab": "It's one free-standing layer. Its cell has 48 atoms.", "method": "Plane-wave PAW DFT, with a dipole correction, a 2×2 k-mesh and 0.03 eV of Gaussian smearing, from which the energies are extrapolated to none. r²SCAN+rVV10 (cutoff 510 eV) chose the structures. PBEsol (420 eV) and rev-vdW-DF2 (420 eV) relaxed those again wherever they give a value, with no wider search. Each of these has its own lattice constant. HSE06+D3(BJ) (420 eV) gives single points on r²SCAN+rVV10's structures. In the DFT code each final energy had a search for lower electronic states with collinear spins, which doesn't try every magnetic order. There is no spin–orbit, zero-point or thermal term, and no vibrations were calculated. The free atom is in each method's lowest state, which needn't be the real atom's.", "search": "The learned potentials PET-MAD-S v1.6.0 and PET-OMat-S v1.0.0 (with D3) and a third one relaxed 530 random, grown and altered starts, and any that split or came within 4.3 Å of its periodic image was dropped. r²SCAN+rVV10 at 450 eV on a 1×1 k-mesh shifted off Γ began to relax 26 of their low structures, and went on with 9, of which 4 had the full settings. A potential also chose some of the relaxations' steps, but every structure here ends on DFT's own forces (at most 0.06 eV/Å, or 0.08 in the other relaxed methods).", "definitions": "A cluster is heaped if an atom sits on top of others, or stands over 1.2 Å above one and clearly further from the slab, so an upright one counts. Any other is called flat, and can be tilted, puckered or even three-dimensional. Either may be a saddle. One under which a bond of the slab has parted counts apart, as reacted. Reactions, alloying and defects weren't searched for. But for their difference, the energies are of the lower of flat and heaped, and a positive binding is a gain.", "known_errors": "This method missed our own marks against measurements. In r²SCAN+rVV10, dimers' binding on metals had a median error of 47% (0.09 eV; always guessing the measured median gives 34%), too strong in 6 of 14, with the right sign in 10 of 11 changes over 0.1 eV. Lone atoms' binding, nearly all on metals, had a median error of 26% (0.53 eV; always guessing the measured median gives 15%), too strong in 21 of 26, with the right sign in 48 of 62 changes over 0.1 eV. Whether the flat cluster of six is the lower gave the observed wetting in 50 of 59 pairs, and wrongly said 'wets' in 9 and 'does not wet' in 0, while guessing that metals alone are wetted gets 50. No nitride, silica or passivated face was among these. A search of twice the effort from another seed, on 25 random pairs of this sort, ended over 0.1 eV lower for 8 of 129 structures and as much higher for 1 (by at most 1.2 eV, or 11% of that one's binding against free atoms). It found 6 forms that the first hadn't, and missed 3. With a denser mesh (and a metal one layer thicker) or a wider sheet, the binding per atom of 12 clusters of four against free atoms moved by at most 0.09 eV (2%). Heaped less flat moved by at most 0.11 eV (10% of its mean size), but for one case whose new search missed the lowest heap, by 2.0 eV.", "doubts": ["Some of these results are doubtful; see the notes after them."], "note": "Its flat form's atoms differ in height by 1.9 Å, so that form isn't a level layer.", "energies_eV": {"heaped less flat, for the whole cluster (positive if flat is lower)": {"r²SCAN+rVV10": -0.18, "PBEsol": 0.12, "rev-vdW-DF2": 0.09, "HSE06+D3(BJ)": -0.73}, "binding per atom, against lone adatoms": {"r²SCAN+rVV10": -0.19, "PBEsol": -0.25, "rev-vdW-DF2": -0.16, "HSE06+D3(BJ)": -0.15}, "binding of the last atom, against a lone adatom": {"r²SCAN+rVV10": -0.25, "PBEsol": -1.03, "rev-vdW-DF2": -0.65}, "energy per atom over the bulk metal": {"r²SCAN+rVV10": 1.54, "PBEsol": 1.21, "rev-vdW-DF2": 1.34}, "binding per atom, against free atoms": {"r²SCAN+rVV10": 3.36, "PBEsol": 4.61, "rev-vdW-DF2": 3.83, "HSE06+D3(BJ)": 2.44}, "binding against two clusters, of 4 and 2 atoms": {"r²SCAN+rVV10": -0.39, "PBEsol": -0.78, "rev-vdW-DF2": -0.49, "HSE06+D3(BJ)": 0.19}, "binding against two clusters, of 3 and 3 atoms": {"r²SCAN+rVV10": -0.21, "PBEsol": -1.44, "rev-vdW-DF2": -1.02}}, "agreement_on_the_sign": {"heaped less flat, for the whole cluster (positive if flat is lower)": "the methods disagree", "binding per atom, against lone adatoms": "all 4 methods agree"}, "reacted_over_the_lowest_intact_in_r²SCAN+rVV10_eV": -0.64, "structures_in_r²SCAN+rVV10": {"surface_cell_ang": [[14.53, 0.0], [7.27, 12.59]], "flat": {"shape": "three-dimensional", "raised_atoms": 0, "distances_between_neighbours_ang": [2.38, 2.39, 2.41, 2.45, 2.52, 2.53, 2.53, 2.56], "each_atom's_nearest_in_the_slab_ang": ["S 2.13, S 2.16, S 2.19", "S 2.16, S 2.23", "S 2.12, S 2.20, S 2.20", "S 2.21, S 2.22", "S 2.11, S 2.17, S 2.19", "S 2.42"], "heights_over_the_clean_slab's_highest_atom_but_H_ang": [0.45, 1.02, 0.43, 1.06, 0.32, 2.18], "largest_move_of_a_slab_atom_but_H_ang": 0.2, "bader_charge_e": 1.34, "atoms'_Hirshfeld_moments_muB": [1.1, 1.6, 1.1, 1.7, 0.8, 2.3], "moment_of_the_cell_muB": 8.0, "highest_filled_and_lowest_empty_level_on_the_mesh_from_the_vacuum_eV": [-4.95, -4.55], "binding_within_the_cluster_lifted_off_and_frozen_eV": 10.89, "binding_of_that_frozen_cluster_to_the_slab_eV": 9.06, "distance_to_its_periodic_image_ang": 9.7, "atoms_from_its_middle_ang": ["Co 1.78 0.29 -0.46", "Co -1.71 -1.15 0.11", "Co 0.03 -2.72 -0.48", "Co -0.48 1.05 0.15", "Co 0.03 3.41 -0.59", "Co 0.36 -0.88 1.27"], "nearest_slab_atoms_ang": ["S 1.89 2.43 -0.80", "S 0.01 -0.70 -1.11", "S -1.91 2.45 -0.81", "S 0.01 5.58 -0.84", "S 3.64 -0.78 -0.88", "S 1.88 -3.84 -0.88", "S -1.83 -3.83 -0.87", "S -3.65 -0.72 -0.90", "Hf -1.79 -1.79 -2.54", "Hf 0.05 1.44 -2.52", "Hf 1.82 4.51 -2.36", "Hf -1.77 4.53 -2.38", "Hf 0.03 -4.88 -2.34", "Hf 3.64 1.37 -2.35", "Hf 1.82 -1.76 -2.50", "S 0.02 3.53 -3.94"]}, "heaped": {"shape": "three-dimensional", "raised_atoms": 1, "distances_between_neighbours_ang": [2.38, 2.38, 2.38, 2.39, 2.46, 2.48, 2.48, 2.66, 2.66], "each_atom's_nearest_in_the_slab_ang": ["S 2.09, S 2.19, S 2.22", "S 2.09, S 2.19, S 2.22", "S 2.26", "S 2.12, S 2.25, S 2.25", "S 2.28, S 2.28", "S 2.28, S 2.28"], "heights_over_the_clean_slab's_highest_atom_but_H_ang": [0.43, 0.42, 2.05, 0.4, 1.22, 1.23], "largest_move_of_a_slab_atom_but_H_ang": 0.21, "bader_charge_e": 1.43, "atoms'_Hirshfeld_moments_muB": [1.0, 1.0, 2.1, 1.0, 1.8, 1.9], "moment_of_the_cell_muB": 8.0, "highest_filled_and_lowest_empty_level_on_the_mesh_from_the_vacuum_eV": [-4.66, -4.55], "binding_within_the_cluster_lifted_off_and_frozen_eV": 11.59, "binding_of_that_frozen_cluster_to_the_slab_eV": 8.54, "distance_to_its_periodic_image_ang": 10.4, "atoms_from_its_middle_ang": ["Co 2.12 0.79 -0.53", "Co 0.37 -2.23 -0.53", "Co 0.22 -0.13 1.09", "Co -1.36 0.78 -0.56", "Co 0.37 2.20 0.26", "Co -1.73 -1.42 0.27"], "nearest_slab_atoms_ang": ["S 0.41 -0.23 -1.16", "S 3.99 -0.27 -0.94", "S 2.23 -3.32 -0.93", "S -1.49 -3.40 -0.84", "S 2.20 2.99 -0.84", "S -1.45 3.01 -0.85", "S -3.34 -0.25 -0.85", "Hf -3.20 1.85 -2.40", "Hf 0.37 1.86 -2.55", "Hf -1.42 -1.25 -2.55", "Hf 0.39 -4.37 -2.40", "Hf 3.99 1.85 -2.41", "Hf 2.17 -1.25 -2.59"]}, "reacted": {"shape": "planar", "distances_between_neighbours_ang": [2.24, 2.27, 2.31, 2.33, 2.41, 2.55], "each_atom's_nearest_in_the_slab_ang": ["S 2.21, S 2.22, Hf 2.54", "S 2.18, S 2.22, S 2.27", "S 2.18, S 2.23, S 2.41", "S 2.21, S 2.21", "S 2.12, S 2.16, S 2.17", "S 2.14, S 2.29, S 2.43"], "heights_over_the_clean_slab's_highest_atom_but_H_ang": [0.76, 0.96, 0.39, 0.66, 0.29, 0.36], "slab_bonds_parted": {"Hf–S": 3}, "largest_move_of_a_slab_atom_but_H_ang": 1.86, "bader_charge_e": 1.22, "atoms'_Hirshfeld_moments_muB": [1.5, 1.3, 1.2, 1.5, 0.7, 1.1], "moment_of_the_cell_muB": 6.0, "highest_filled_and_lowest_empty_level_on_the_mesh_from_the_vacuum_eV": [-4.97, -4.63], "distance_to_its_periodic_image_ang": 9.0, "atoms_from_its_middle_ang": ["Co 1.31 0.01 0.19", "Co -2.29 -0.66 0.39", "Co -2.11 1.59 -0.18", "Co 0.12 2.11 0.09", "Co 3.29 -1.52 -0.28", "Co -0.31 -1.53 -0.21"], "nearest_slab_atoms_ang": ["S 1.50 -2.64 -0.48", "S 3.29 0.63 -0.56", "S 5.15 -2.61 -0.53", "S -0.60 0.38 1.26", "S -2.05 3.73 -0.58", "S 1.48 3.68 -0.66", "S -2.26 -2.70 -0.48", "S -4.03 0.49 -0.50", "Hf -2.14 -0.53 -2.12", "Hf 1.58 -0.60 -2.26", "Hf -0.34 2.74 -2.33", "Hf 5.10 -0.54 -2.07", "Hf -0.31 -3.60 -1.99", "Hf 3.30 -3.63 -2.03", "Hf -3.93 2.65 -1.99", "S -0.34 -1.57 -3.56", "S 3.38 -1.62 -3.65", "S -2.17 1.56 -3.56"]}}, "states_in_HSE06+D3(BJ)": {"flat": {"moment_of_the_cell_muB": 10.0, "work_function_eV": 4.3}, "heaped": {"moment_of_the_cell_muB": 12.0, "highest_filled_and_lowest_empty_level_on_the_mesh_from_the_vacuum_eV": [-4.31, -4.17]}, "clean slab": {"band_edges_from_the_vacuum_on_a_3x3_mesh_through_Gamma_eV": [-7.02, -4.89]}, "D3's_part_of_heaped_less_flat_which_can_jump_with_coordination_eV": 0.0}, "lone_adatom": {"binding_against_the_free_atom_eV": {"r²SCAN+rVV10": 3.54, "PBEsol": 4.85, "rev-vdW-DF2": 3.99, "HSE06+D3(BJ)": 2.59}, "in_r²SCAN+rVV10": {"each_atom's_nearest_in_the_slab_ang": ["S 2.17, S 2.18, S 2.19"], "heights_over_the_clean_slab's_highest_atom_but_H_ang": [0.43], "largest_move_of_a_slab_atom_but_H_ang": 0.07, "bader_charge_e": 0.39, "atoms'_Hirshfeld_moments_muB": [1.3], "moment_of_the_cell_muB": 1.0, "highest_filled_and_lowest_empty_level_on_the_mesh_from_the_vacuum_eV": [-5.41, -4.93]}}, "free_atom's_unpaired_electrons": {"r²SCAN+rVV10": 3.0, "PBEsol": 3.0, "rev-vdW-DF2": 3.0, "HSE06+D3(BJ)": 3.0}, "bulk_metal_cohesive_energy_eV": {"r²SCAN+rVV10": 4.89, "PBEsol": 5.82, "rev-vdW-DF2": 5.17}, "fcc_Co_over_the_hcp_that_is_the_reference_eV": {"r²SCAN+rVV10": -0.04, "PBEsol": 0.02, "rev-vdW-DF2": 0.02}, "clean_slab_in_r²SCAN+rVV10": {"band_edges_from_the_vacuum_on_a_3x3_mesh_through_Gamma_eV": [-6.71, -5.08]}, "other_runs": "Those of the lone adatom, the clean slab and the other references are in this pair's record of two atoms, and each smaller cluster's in its own.", "notes_on_the_results": {"doubts": ["With 6 Co a learned potential gave a lower structure that came too near its periodic image, such as an endless chain, so a larger cell may hold a lower and longer shape.", "With 2, 3, 5 and 6 Co a reacted structure lies lower in r²SCAN+rVV10, so the intact ones that the energies use are only metastable.", "The program questioned the state or energy of the flat cluster of 5 in rev-vdW-DF2 (unconfirmed_state), the flat cluster in PBEsol (unconfirmed_state), the flat cluster in HSE06+D3(BJ) (small_band_overlap) and the heaped cluster in PBEsol (unconfirmed_state)."]}, "run_times": ["relaxations with a learned potential, and not DFT, 5 runs (54 atoms): 1 to 18 s each on one shared H100.", "search for a cluster's structures on the learned potential PET-MAD-S v1.6.0 (54 atoms): 342 s on 8 vCPUs (Intel Xeon).", "search for a cluster's structures on the learned potential PET-OMat-S v1.0.0 (54 atoms): 277 s on 8 vCPUs (AMD EPYC).", "r²SCAN+rVV10 points of a first look at a cluster, in the DFT code, 8 runs (54 atoms): 188 to 551 s each on 8 vCPUs (AMD EPYC, Intel Xeon).", "r²SCAN+rVV10 points of a first look at a cluster (first steps chosen on PET-MAD-S v1.6.0, corrected to them), in the DFT code, 9 runs (54 atoms): 187 to 524 s each on 8 vCPUs (AMD EPYC, AMD EPYC 9755, Intel Xeon).", "r²SCAN+rVV10 points of a first look at a cluster (first steps chosen on PET-OMat-S v1.0.0, corrected to them), in the DFT code, 9 runs (54 atoms): 155 to 415 s each on 8 vCPUs (AMD EPYC, AMD EPYC 9755, Intel Xeon).", "r²SCAN+rVV10 points that relax a cluster (first steps chosen on PET-MAD-S v1.6.0, corrected to them), in the DFT code, 3 runs (54 atoms): 389 to 834 s each on 8 vCPUs (AMD EPYC 9755, Intel Xeon).", "r²SCAN+rVV10 points that relax a cluster, in the DFT code, 3 runs (54 atoms): 104 to 380 s each on 8 vCPUs (AMD EPYC, Intel Xeon).", "r²SCAN+rVV10 points that relax a cluster (first steps chosen on PET-OMat-S v1.0.0, corrected to them), in the DFT code, 3 runs (54 atoms): 210 to 823 s each on 8 vCPUs (AMD EPYC, AMD EPYC 9755).", "r²SCAN+rVV10 points that relax a cluster, with the search for lower states, in the DFT code, 3 runs (54 atoms): 1,115 to 4,157 s each on 16 vCPUs (AMD EPYC, AMD EPYC 9755).", "r²SCAN+rVV10 points that relax a cluster, with the search for lower states (first steps chosen on PET-OMat-S v1.0.0, corrected to them), in the DFT code (54 atoms): 1,592 s on 16 vCPUs (AMD EPYC).", "PBEsol points that relax a cluster, with the search for lower states, in the DFT code, 2 runs (54 atoms): 486 to 1,253 s each on 16 vCPUs (AMD EPYC 9R45, Intel Xeon).", "rev-vdW-DF2 points that relax a cluster, with the search for lower states, in the DFT code, 2 runs (54 atoms): 545 to 802 s each on 16 vCPUs (AMD EPYC).", "HSE06+D3(BJ) single point of a cluster on its slab, with the search for lower states, in the DFT code, 2 runs (54 atoms): 4,170 to 4,474 s each on 32 vCPUs (AMD EPYC, Intel Xeon).", "r²SCAN+rVV10 single points of a cluster lifted off its slab, with the search for lower states, in the DFT code, 2 runs (6 atoms): 1,150 to 1,502 s each on 8 vCPUs (Intel Xeon)."]}